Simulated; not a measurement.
{"formula": "FrLaMnTe3", "space_group": "Cmcm", "property": "relaxed structure and formation energy", "method": {"name": "r²SCAN+rVV10", "program": "dft", "known_error": "On compounds with a large volume per atom in our tests, it missed measured formation enthalpies by 0.06 eV per atom and volumes by 1.7% on average."}, "notes": ["DFT took every step of the relaxation. No distortion of lower symmetry was looked for, except any that an order of spins or orbitals brings, so the crystal may be unstable against one.", "The values with spin–orbit coupling rest on a further run, with no atom moved and the spins started along c. All the others leave it out.", "The hull is built from a list of measured and predicted phases of these elements, in the same method. Most of those were relaxed by a learned potential and then loosely by DFT, which in a few left the potential's cell as it was.", "A label such as Te1 counts that element's sites, in the structure's order.", "Our list of phases has no other structure of this formula, so none was compared.", "Nearly all the compounds of Fr from which the hull is built are copies of like elements' compounds, so a missing competing phase is likelier than usual.", "Francium has no stable isotope, so this crystal is radioactive.", "Its gap is called direct or indirect in the zone of the magnetic cell, which is twice as large as the crystal's primitive cell and folds its bands.", "Without a U, the gap in r²SCAN+rVV10 of a compound with moments on an open d shell can be several times too narrow.", "With spin–orbit coupling a gap in r²SCAN+rVV10 is usually too narrow, so it needn't be nearer the real one than the gap without.", "r²SCAN+rVV10 can choose the wrong magnetic order, or give one to a crystal that really has none."], "caution": "Some of these results are doubtful; see the notes after them.", "structure": {"cell": {"a": 4.61, "b": 16.871, "c": 12.258}, "sites": [["Fr", "4c", 0, 0.2592, 0.25], ["La", "4a", 0, 0, 0], ["Mn", "4c", 0, 0.5406, 0.25], ["Te", "4c", 0, 0.9454, 0.25], ["Te", "8f", 0, 0.3742, 0.5627]], "relaxed_in": "r²SCAN+rVV10", "before_relaxation": {"source": "a guess, made by putting other elements into a structure that a learned potential had relaxed, and scaling its cell", "space_group": "Cmcm", "cell": {"a": 4.626, "b": 17.706, "c": 12.17}, "sites": [["Fr", "4c", 0, 0.2542, 0.25], ["La", "4a", 0, 0, 0], ["Mn", "4c", 0, 0.5362, 0.25], ["Te", "4c", 0, 0.941, 0.25], ["Te", "8f", 0, 0.3808, 0.5569]]}}, "values": {"formation_energy_eV_per_atom": -1.359, "energy_above_hull_meV_per_atom": 9, "band_gap_eV": 1.83, "gap_is_direct": false, "least_direct_gap_eV": 1.85, "density_g_per_cm3": 5.57, "volume_Å3_per_atom": 39.72, "magnetic_order": "antiferromagnetic", "kind_of_order_is_decided_in_this_method": true, "net_moment_μB_per_formula_unit": 0.0, "formation_energy_with_spin_orbit_eV_per_atom": -1.354, "band_gap_with_spin_orbit_eV": 1.66, "dimensions_of_bonding": 3, "is_polar": false, "nearest_neighbours_Å": {"Mn–Te": 2.71, "La–Te": 3.2, "Fr–Te": 3.9}, "neighbours": {"Fr": "8 Te (2 at 3.90, 4 at 3.96 and 2 at 4.30 Å)", "La": "6 Te (2 at 3.20 and 4 at 3.23 Å) [LaTe₆ octahedron]", "Mn": "4 Te (2 at 2.71 and 2 at 2.81 Å) [MnTe₄ tetrahedron, angles 108 to 116°]", "Te1": "2 Mn at 2.81 Å (110° apart), 2 La at 3.20 Å and 2 Fr at 3.90 Å", "Te2": "1 Mn at 2.71 Å, 2 La at 3.23 Å and 3 Fr (2 at 3.96 and 1 at 4.30 Å)"}, "shortest_distances_of_other_pairs_Å": {"La–Mn": 3.9}, "lowest_mixture_of_other_formulas": [{"formula": "Fr2Mn3Te4", "space_group": "Ibam", "share_of_atoms": 0.5, "formation_energy_eV_per_atom": -0.925, "structure_is_by_analogy": true}, {"formula": "La2Te3", "space_group": "Pnma", "share_of_atoms": 0.278, "formation_energy_eV_per_atom": -1.885, "structure_is_by_analogy": true}, {"formula": "FrLaTe2", "space_group": "R-3m", "share_of_atoms": 0.222, "formation_energy_eV_per_atom": -1.719, "structure_is_by_analogy": true}], "energy_above_that_mixture_meV_per_atom": 9}, "notes_on_the_results": {"notes": ["Through its 6 Te, La shares edges with 2 La and 4 Mn, and corners with 2 La (La–Te–La 147°). Through its 4 Te, Mn shares edges with 4 La, and corners with 2 Mn (Mn–Te–Mn 110°). That count leaves out Fr.", "The formation energy is relative to bcc Fr (a calculated form, as the solid has never been made), double hcp La, antiferromagnetic δ-Mn (lower in r²SCAN+rVV10 than its usual form) and trigonal Te.", "Its band edges weren't searched for again with spin–orbit coupling, so its gap with that may be too wide."]}, "run_times": {"relaxation_and_ground_state": ["r²SCAN+rVV10 single point, 6 runs (12 atoms, spin-polarised): from 55 s (20 k-points, light settings) to 2.6 min (24 k-points) on 4 vCPUs (Intel Xeon), summing to 9.7 min.", "r²SCAN+rVV10 single point, 7 runs (24 atoms, spin-polarised, light settings): from 29 s to 49 s (both of those: 10 k-points) on 16 vCPUs (Intel Xeon), summing to 4.4 min.", "r²SCAN+rVV10 relaxation, 4 runs (spin-polarised): from 87 s (12 atoms, 96 k-points, 2 steps) to 4.3 min (24 atoms, 48 k-points, 2 steps) on 16 vCPUs (Intel Xeon), summing to 13 min.", "r²SCAN+rVV10 single point with band energies, 4 runs (24 atoms, spin-polarised): from 89 s (8 k-points, bands at 12 k-points) to 4.1 min (48 k-points, bands at 37 k-points) on 16 vCPUs (Intel Xeon), summing to 13 min.", "r²SCAN+rVV10+SOC single point with band energies (24 atoms, 8 k-points, bands at 12 k-points): 17 min on 16 vCPUs (Intel Xeon).", "Together these used 13 vCPU-hours."]}}